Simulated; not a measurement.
{"series": "Substitutional Ru at the 1/2⟨111⟩ 71° mixed dislocation in bcc elements", "what_changes": "the host", "about": "These values are gathered from the members' own records, and the series may have further members that aren't given here. A pair of members is compared in the methods that have both. The methods disagree on it if two put it in opposite orders, each by more than any stated margin, and it's otherwise too close to tell if one is within that margin. Signs are counted likewise. A percentage is null where the mean size is within the margin. Agreement between methods doesn't show that they're right.", "quantities": [{"quantity": "the binding energy at the best place found, in eV (positive for attraction)", "methods_and_checks": ["Plane-wave PAW DFT, on periodic arrays of dislocations 1 to 4 nm apart. PBEsol relaxed the structures, or RPBE those of Fe, Co and Ni, and the other methods are single points. This kind of calculation narrowly missed its check against measurements. r²SCAN gave 9 of 13 bindings within a factor of 1.5 (median error 18%), while H in Al, N in Fe, O in Ta and Ag in Al were 36 to 70% too weak. Differences between like cases had 13 of 16 signs right, but a median error of 53%, where 50% was allowed. That covers only the hosts Al, Fe, Ni, Cu, Ag, Ta and W."], "members": [{"member": "Nb", "PBEsol": 0.15, "r²SCAN": 0.16, "RPBE": 0.18}, {"member": "Mo", "PBEsol": 0.76, "r²SCAN": 0.77, "RPBE": 0.71}, {"member": "Ta", "PBEsol": 0.29, "r²SCAN": 0.32, "RPBE": 0.33}, {"member": "W", "PBEsol": 1.1, "r²SCAN": 1.13, "RPBE": 1.04}], "agreement": {"margin": 0.03, "all methods": {"on_each_member's_sign": {"agree": 4, "disagree": 0}, "on_each_pair's_order": {"agree": 6, "disagree": 0}}, "r²SCAN against PBEsol": {"on_each_member's_sign": {"agree": 4, "disagree": 0}, "on_each_pair's_order": {"agree": 6, "disagree": 0}, "mean_difference": 0.02, "mean_absolute_difference_as_percent_of_the_mean_size": 3.5, "mean_absolute_difference_in_changes_between_members_as_percent_of_their_mean_size": 2.4}, "RPBE against PBEsol": {"on_each_member's_sign": {"agree": 4, "disagree": 0}, "on_each_pair's_order": {"agree": 6, "disagree": 0}, "mean_difference": -0.01, "mean_absolute_difference_as_percent_of_the_mean_size": 7.8, "mean_absolute_difference_in_changes_between_members_as_percent_of_their_mean_size": 11.4}}}]}